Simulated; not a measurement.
{"series": "Adsorption of the methylsilanes on Si(110), with one H on each top Si atom", "what_changes": "the number of methyl groups", "about": "These values are gathered from the members' own records, and the series may have further members that aren't given here. A pair of members is compared in the methods that have both. The methods disagree on it if two put it in opposite orders, each by more than any stated margin, and it's otherwise too close to tell if one is within that margin. Signs are counted likewise. A percentage is null where the mean size is within the margin. Agreement between methods doesn't show that they're right.", "quantities": [{"quantity": "adsorption energy, in eV", "methods_and_checks": ["Plane-wave PAW DFT, with one adsorbate in a periodic slab's cell. A learned potential proposed the poses, r²SCAN+rVV10 relaxed the best, and the other functionals took its lowest structure, which they relaxed again on metals and left as it was elsewhere, so another form may be lower in them. Each value is for the lowest structure found in which the adsorbate stays whole, counted from the clean slab and the free adsorbate, and is negative for binding. A member that reacted in every start, or in effect in its lowest structure, is missing. Reactions weren't searched for and no barrier was calculated, so a member with no remark on a lower product may be only metastable too. Members can also differ in their cell, as each one's coverage shows, and unlike surfaces in their slab's thickness and in how fully they're ended."], "members": [{"member": "SiH4", "note": "0.8 per nm²; no bond to the surface; its class is unchecked against measurements", "r²SCAN+rVV10": -0.15, "rev-vdW-DF2": -0.16, "RPBE-D3": -0.15, "HSE06-D3": -0.21, "ωB97M-V": -0.19}, {"member": "SiHMe3", "note": "0.8 per nm²; no bond to the surface; its class is unchecked against measurements", "r²SCAN+rVV10": -0.27, "rev-vdW-DF2": -0.28, "RPBE-D3": -0.29, "HSE06-D3": -0.36, "ωB97M-V": -0.33}, {"member": "SiMe4", "note": "0.8 per nm²; no bond to the surface; its class is unchecked against measurements", "r²SCAN+rVV10": -0.28, "rev-vdW-DF2": -0.29, "RPBE-D3": -0.3, "HSE06-D3": -0.37, "ωB97M-V": -0.34}], "agreement": {"margin": 0.05, "all methods": {"on_each_member's_sign": {"agree": 3, "disagree": 0}, "on_each_pair's_order": {"agree": 2, "disagree": 0, "too_close_to_tell": 1}}, "rev-vdW-DF2 against r²SCAN+rVV10": {"on_each_member's_sign": {"agree": 3, "disagree": 0}, "on_each_pair's_order": {"agree": 2, "disagree": 0, "too_close_to_tell": 1}, "mean_difference": -0.01, "mean_absolute_difference_as_percent_of_the_mean_size": 4.3, "mean_absolute_difference_in_changes_between_members_as_percent_of_their_mean_size": 0.0}, "RPBE-D3 against r²SCAN+rVV10": {"on_each_member's_sign": {"agree": 3, "disagree": 0}, "on_each_pair's_order": {"agree": 2, "disagree": 0, "too_close_to_tell": 1}, "mean_difference": -0.0133, "mean_absolute_difference_as_percent_of_the_mean_size": 5.7, "mean_absolute_difference_in_changes_between_members_as_percent_of_their_mean_size": 15.4}, "HSE06-D3 against r²SCAN+rVV10": {"on_each_member's_sign": {"agree": 3, "disagree": 0}, "on_each_pair's_order": {"agree": 2, "disagree": 0, "too_close_to_tell": 1}, "mean_difference": -0.08, "mean_absolute_difference_as_percent_of_the_mean_size": 34.3, "mean_absolute_difference_in_changes_between_members_as_percent_of_their_mean_size": 23.1}, "ωB97M-V against r²SCAN+rVV10": {"on_each_member's_sign": {"agree": 3, "disagree": 0}, "on_each_pair's_order": {"agree": 2, "disagree": 0, "too_close_to_tell": 1}, "mean_difference": -0.0533, "mean_absolute_difference_as_percent_of_the_mean_size": 22.9, "mean_absolute_difference_in_changes_between_members_as_percent_of_their_mean_size": 15.4}}}]}